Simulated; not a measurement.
{"series": "Diffusion of Pd in place of Al, with one Al vacancy, along grain boundaries of Al3Sc (L12)", "what_changes": "the boundary", "about": "These values are gathered from the members' own records, and the series may have further members that aren't given here. A pair of members is compared in the methods that have both. The methods disagree on it if two put it in opposite orders, each by more than any stated margin, and it's otherwise too close to tell if one is within that margin. Signs are counted likewise. A percentage is null where the mean size is within the margin. Agreement between methods doesn't show that they're right.", "quantities": [{"quantity": "migration barrier in the easiest direction, in eV", "methods_and_checks": ["r²SCAN forms and saddles in the DFT code, from a learned potential's search, with the other methods as single points on those structures, scaled to their own lattices. They're at 0 K, with one defect in a small periodic cell. Each migration barrier counts from the lowest state in its own cell, so a boundary that binds the mover can have a higher one than the crystal and still carry more. A migration barrier leaves out the cost of forming the defect. Antisites weren't sought beside a guest, while one of the host's own defects stands for any small group that was found with that atom less or more. Too few measurements could be compared to pass or fail our migration barriers in conducting compounds. The mean error of r²SCAN was 1.56 eV for 3 loosely measured activation energies of guests in films of TiN (205% of their size, with all of ours too high). Such measurements disagree widely, and a film may have open gaps between its grains."], "members": [{"member": "Σ5 (210)[001] symmetric tilt boundary", "r²SCAN": 1.31, "PBEsol": 1.06, "RPBE": 1.1}, {"member": "Σ3 (112)[1-10] symmetric tilt boundary", "r²SCAN": 1.21, "PBEsol": 0.96, "RPBE": 0.98}, {"member": "Σ5 (310)[001] symmetric tilt boundary", "r²SCAN": 1.85, "PBEsol": 1.76, "RPBE": 1.61}], "agreement": {"margin": 0.05, "all methods": {"on_each_member's_sign": {"agree": 3, "disagree": 0}, "on_each_pair's_order": {"agree": 3, "disagree": 0}}, "PBEsol against r²SCAN": {"on_each_member's_sign": {"agree": 3, "disagree": 0}, "on_each_pair's_order": {"agree": 3, "disagree": 0}, "mean_difference": -0.197, "mean_absolute_difference_as_percent_of_the_mean_size": 13.5, "mean_absolute_difference_in_changes_between_members_as_percent_of_their_mean_size": 25.0}, "RPBE against r²SCAN": {"on_each_member's_sign": {"agree": 3, "disagree": 0}, "on_each_pair's_order": {"agree": 3, "disagree": 0}, "mean_difference": -0.227, "mean_absolute_difference_as_percent_of_the_mean_size": 15.6, "mean_absolute_difference_in_changes_between_members_as_percent_of_their_mean_size": 4.7}}}, {"quantity": "segregation energy of the lowest state, in eV (negative where it's bound)", "methods_and_checks": ["r²SCAN forms and saddles in the DFT code, from a learned potential's search, with the other methods as single points on those structures, scaled to their own lattices. They're at 0 K, with one defect in a small periodic cell. Each migration barrier counts from the lowest state in its own cell, so a boundary that binds the mover can have a higher one than the crystal and still carry more. A migration barrier leaves out the cost of forming the defect. Antisites weren't sought beside a guest, while one of the host's own defects stands for any small group that was found with that atom less or more. Too few measurements could be compared to pass or fail our migration barriers in conducting compounds. The mean error of r²SCAN was 1.56 eV for 3 loosely measured activation energies of guests in films of TiN (205% of their size, with all of ours too high). Such measurements disagree widely, and a film may have open gaps between its grains. "], "members": [{"member": "Σ5 (210)[001] symmetric tilt boundary", "r²SCAN": -1.77, "PBEsol": -1.7, "RPBE": -1.54}, {"member": "Σ3 (112)[1-10] symmetric tilt boundary", "r²SCAN": -0.38, "PBEsol": -0.23, "RPBE": -0.17}, {"member": "Σ5 (310)[001] symmetric tilt boundary", "r²SCAN": -2.04, "PBEsol": -1.94, "RPBE": -1.7}], "agreement": {"margin": 0.05, "all methods": {"on_each_member's_sign": {"agree": 3, "disagree": 0}, "on_each_pair's_order": {"agree": 3, "disagree": 0}}, "PBEsol against r²SCAN": {"on_each_member's_sign": {"agree": 3, "disagree": 0}, "on_each_pair's_order": {"agree": 3, "disagree": 0}, "mean_difference": 0.107, "mean_absolute_difference_as_percent_of_the_mean_size": 7.6, "mean_absolute_difference_in_changes_between_members_as_percent_of_their_mean_size": 4.8}, "RPBE against r²SCAN": {"on_each_member's_sign": {"agree": 3, "disagree": 0}, "on_each_pair's_order": {"agree": 3, "disagree": 0}, "mean_difference": 0.26, "mean_absolute_difference_as_percent_of_the_mean_size": 18.6, "mean_absolute_difference_in_changes_between_members_as_percent_of_their_mean_size": 7.8}}}, {"quantity": "migration barrier in the easiest direction less the perfect crystal's, in eV", "methods_and_checks": ["r²SCAN forms and saddles in the DFT code, from a learned potential's search, with the other methods as single points on those structures, scaled to their own lattices. They're at 0 K, with one defect in a small periodic cell. Each migration barrier counts from the lowest state in its own cell, so a boundary that binds the mover can have a higher one than the crystal and still carry more. A migration barrier leaves out the cost of forming the defect. Antisites weren't sought beside a guest, while one of the host's own defects stands for any small group that was found with that atom less or more. Too few measurements could be compared to pass or fail our migration barriers in conducting compounds. The mean error of r²SCAN was 1.56 eV for 3 loosely measured activation energies of guests in films of TiN (205% of their size, with all of ours too high). Such measurements disagree widely, and a film may have open gaps between its grains."], "members": [{"member": "Σ5 (210)[001] symmetric tilt boundary", "r²SCAN": -0.05, "PBEsol": -0.37, "RPBE": -0.11}, {"member": "Σ3 (112)[1-10] symmetric tilt boundary", "r²SCAN": -0.14, "PBEsol": -0.47, "RPBE": -0.23}, {"member": "Σ5 (310)[001] symmetric tilt boundary", "r²SCAN": 0.5, "PBEsol": 0.33, "RPBE": 0.4}], "agreement": {"margin": 0.05, "all methods": {"on_each_member's_sign": {"agree": 2, "disagree": 0, "too_close_to_tell": 1}, "on_each_pair's_order": {"agree": 3, "disagree": 0}}, "PBEsol against r²SCAN": {"on_each_member's_sign": {"agree": 2, "disagree": 0, "too_close_to_tell": 1}, "on_each_pair's_order": {"agree": 3, "disagree": 0}, "mean_difference": -0.273, "mean_absolute_difference_as_percent_of_the_mean_size": 118.8, "mean_absolute_difference_in_changes_between_members_as_percent_of_their_mean_size": 25.0}, "RPBE against r²SCAN": {"on_each_member's_sign": {"agree": 2, "disagree": 0, "too_close_to_tell": 1}, "on_each_pair's_order": {"agree": 3, "disagree": 0}, "mean_difference": -0.0833, "mean_absolute_difference_as_percent_of_the_mean_size": 36.2, "mean_absolute_difference_in_changes_between_members_as_percent_of_their_mean_size": 6.2}}}, {"quantity": "activation energy of that mover's dilute flux in the easiest direction less the perfect crystal's, in eV (with the segregation energy counted)", "methods_and_checks": ["r²SCAN forms and saddles in the DFT code, from a learned potential's search, with the other methods as single points on those structures, scaled to their own lattices. They're at 0 K, with one defect in a small periodic cell. Each migration barrier counts from the lowest state in its own cell, so a boundary that binds the mover can have a higher one than the crystal and still carry more. A migration barrier leaves out the cost of forming the defect. Antisites weren't sought beside a guest, while one of the host's own defects stands for any small group that was found with that atom less or more. Too few measurements could be compared to pass or fail our migration barriers in conducting compounds. The mean error of r²SCAN was 1.56 eV for 3 loosely measured activation energies of guests in films of TiN (205% of their size, with all of ours too high). Such measurements disagree widely, and a film may have open gaps between its grains. "], "members": [{"member": "Σ5 (210)[001] symmetric tilt boundary", "r²SCAN": -1.83, "PBEsol": -2.07, "RPBE": -1.65}, {"member": "Σ3 (112)[1-10] symmetric tilt boundary", "r²SCAN": -0.53, "PBEsol": -0.7, "RPBE": -0.39}, {"member": "Σ5 (310)[001] symmetric tilt boundary", "r²SCAN": -1.54, "PBEsol": -1.62, "RPBE": -1.29}], "agreement": {"margin": 0.05, "all methods": {"on_each_member's_sign": {"agree": 3, "disagree": 0}, "on_each_pair's_order": {"agree": 3, "disagree": 0}}, "PBEsol against r²SCAN": {"on_each_member's_sign": {"agree": 3, "disagree": 0}, "on_each_pair's_order": {"agree": 3, "disagree": 0}, "mean_difference": -0.163, "mean_absolute_difference_as_percent_of_the_mean_size": 12.6, "mean_absolute_difference_in_changes_between_members_as_percent_of_their_mean_size": 12.3}, "RPBE against r²SCAN": {"on_each_member's_sign": {"agree": 3, "disagree": 0}, "on_each_pair's_order": {"agree": 3, "disagree": 0}, "mean_difference": 0.19, "mean_absolute_difference_as_percent_of_the_mean_size": 14.6, "mean_absolute_difference_in_changes_between_members_as_percent_of_their_mean_size": 8.5}}}]}